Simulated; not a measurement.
{"reaction": "IrH(CO)3 + SiH2Cl2 → IrH2(SiHCl2)(CO)3", "what": "Oxidative addition in the gas: the metal inserts into the Si–H bond of SiH2Cl2.", "about": "One reaction of two uncharged molecules in the gas. The first is a precursor for atomic layer or chemical vapour deposition, a fragment of one or the product of its earlier exchanges, and the other a co-reactant, etchant, by-product or radical that it may meet. Such reactions run where doses overlap, and are only analogues of those on a surface. The reaction was listed by rule, so the same pair may react faster in another way, and its molecules may never have been made. Each is taken as a monomer, though some, such as BH3 and many of Al's, dimerise. Formulas show which atoms are joined, and no multiple bonds.", "method": {"program": "PySCF 2.15.1, in Gaussian basis sets with density fitting. Elements beyond Kr have scalar-relativistic core potentials, and lighter ones no relativity.", "search": "The learned potential OrbMol-v2 searched each molecule's shapes, conformers and spins. It sought the path from random guesses with the bonds half made, and by drawing the free molecules together, and followed each saddle down on both sides. Isomers of one complex are taken to interconvert freely.", "structures": "The lowest few forms of each molecule and the lowest path's saddles were relaxed in ωB97X-D3(BJ), in def2-TZVP with def2-SVP on C and H. So were that path's intermediates, and the reactants' complex and the deepest one where the potential binds them by over 34 kJ/mol, in one whole spin. That functional also gave the harmonic vibrations (by finite differences), the dipoles, the Mayer bond orders and the Hirshfeld charges, whose free atoms are spherical, spin-restricted Hartree–Fock ones.", "energies": "Single points on those structures in def2-TZVPD, with no counterpoise correction. ωB97M-V is the main method, and each molecule has the spin that is lowest in it. Open shells are unrestricted, and so is a singlet saddle, pair's complex or molecule with a partly filled d shell, where ωB97X-D3(BJ) finds that lower. Those states were tested for stability only in that functional, from which the others start. The d⁰ molecules of Cr, Ru and Os were tested too, unless a doubt says otherwise, but are taken as open shells only where all four functionals prefer that by 8 kJ/mol or more, since exact exchange favours it. Other singlet molecules are restricted and untested. r²SCAN has no exact exchange, and usually puts barriers too low. Spin–orbit coupling is left out, but for the levels of free O, OH and halogen atoms, which are from separate first-order PBE0 runs in our DFT code.", "CCSD(T)": "On restricted Hartree–Fock orbitals with a frozen core, in def2-TZVPP, plus MP2's change on going to def2-QZVPP. It isn't extrapolated to a complete basis. Transition metals' outer s and p shells, and the d shells of Ga to Br and In to I, are correlated in these valence bases with no counterpoise correction, which overbinds their saddles and complexes (by up to 26 kJ/mol, or 39%, in a few tests in MP2).", "thermal_terms": "Ideal gases at 1 bar, of rigid rotors with unscaled harmonic vibrations, each in one conformer. The entropy of modes under about 100 cm⁻¹ is damped by Grimme's formula. All the methods share these terms.", "rates": "Transition-state theory from the free reactants over each saddle, with Eckart's tunnelling. That is in series with their meeting, as hard spheres 5 Å across, and with the products' parting, by detailed balance with such a meeting (or for a single product, with its falling apart at kT/h). They're forward rates, in the limit of high pressure, with any complex in a steady state. An error of 10 kJ/mol changes one eightfold at 300 °C. The shared entropies' error can be tenfold too, and isn't in the spread."}, "known_errors": ["Against measurements on small molecules, ωB97M-V missed three of our five marks. Its reaction enthalpies are off by 7 kJ/mol on average (8%) in 27 cases with no transition metal, which passed, and by 20 (24%) in 14 with one, which missed. Its 16 rates of abstraction are off threefold on average, which passed. Its 12 other rates are off twentyfold, and their changes between like cases by 106%, which missed. The worst are its only two of transition metals: Ti(NMe2)4 with NH3 is ten million times too slow, for no known reason, and Fe(CO)4 with H2, which changes spin, 20,000 times too fast. Its 20 activation energies are off by 7 kJ/mol (42%), which missed. In that order CCSD(T), which lacks that Ti case, is off by 6%, 16%, elevenfold, eightfold and 21%. Four more cases have no calculated rate. Nearly all the rates are of silanes and germanes, and none is of Mo, W, Ru, Rh or Ir, nor of an exchange between centres, a silylation, an addition to an oxo or a transfer of O.", "In 47 random cases with a rate, most of them small, a separate search from other random starts gave one over ten times higher in 1 (2%), by 300,000 times, and over ten times lower in 2.", "DFT refines only the potential's lowest saddle for a stage, unless that fails. "], "molecules": {"IrH(CO)3": {"spin": "singlet", "charges_e": ["Ir -0.10"], "dipole_D": 0.53, "symmetry_number": 2}, "SiH2Cl2": {"spin": "singlet", "reacting_bonds": ["Si–H 1.47 Å, order 0.94"], "charges_e": ["Si +0.35"], "dipole_D": 1.23, "symmetry_number": 2}, "IrH2(SiHCl2)(CO)3": {"spin": "singlet", "reacting_bonds": ["Ir–Si 2.37 Å, order 0.77", "Ir–H 1.62 Å, order 0.74"], "charges_e": ["Ir -0.03"], "dipole_D": 4.13, "symmetry_number": 1}}, "the_parted_bond_in_the_product": "Si–H 2.55 Å, order 0.12", "reaction_enthalpy_at_298_K_kJ_mol": {"ωB97M-V": -141.5, "PW6B95-D3(BJ)": -115.7, "PBE0-D3(BJ)": -133.2, "r²SCAN-D4": -127.0, "CCSD(T)": -135.9, "range": "25.8 kJ/mol, 20% of their mean size", "signs": "agree"}, "of_which_zero_point_kJ_mol": 7.1, "reaction_entropy_at_298_K_J_mol_K": -179.1, "ωB97M-V_reaction_free_energy_at_1_bar_kJ_mol": {"100 °C": -74.0, "200 °C": -55.3, "300 °C": -36.6, "400 °C": -18.0}, "paths": [{"whole_spin": "singlet", "tries": 192, "path": "The lowest that one search found. A lower one may exist.", "another_search": "Those tries were in two searches, of which the other gave a path that DFT didn't confirm whole.", "stages": [{"no_barrier": "On the potential the free reactants can fall together into the product with no barrier. ωB97X-D3(BJ) single points at 22 places on that approach, from +2 to -175 kJ/mol over those molecules in their lowest spins, show none over 4 kJ/mol, though one between two of them wouldn't show, and that functional and basis tend to bind more than ωB97M-V does."}]}], "rates": {"no_saddle": "The methods enter only by the reaction's free energy, so their agreement says nothing of the rate's error.", "°C": [100, 200, 300, 400], "log10_rate_constant_cm3_per_molecule_and_s": {"hard spheres": [-9.6, -9.5, -9.5, -9.5]}, "ωB97M-V_log10_chance_per_collision": [0.0, 0.0, 0.0, 0.0], "ωB97M-V_limited_at_300_°C_by": "the reactants' meeting, so this is only a ceiling, and the need to line up can make the real rate far lower"}, "doubts": ["A single product has to lose its energy in collisions, so at a reactor's low pressure the rate can be far lower, or the product may fall apart in another way."], "run_times": ["search over shapes, conformers and spins, with the learned potential OrbMol-v2, 3 runs (5 to 13 atoms): 13 to 84 s each on 4 vCPUs (AMD EPYC, Intel Xeon).", "ωB97X-D3(BJ) relaxations and vibrations, and single points in four functionals, in PySCF, 2 runs (8 to 13 atoms): 1,010 to 2,164 s each on 16 vCPUs (AMD EPYC, Intel Xeon).", "ωB97X-D3(BJ) relaxations and vibrations, and single points in four functionals, in PySCF (5 atoms): 66 s on 4 vCPUs (AMD EPYC).", "search for a reaction's path, with the learned potential OrbMol-v2, 2 runs (13 atoms): 236 to 304 s each on 16 vCPUs (AMD EPYC, Intel Xeon).", "ωB97X-D3(BJ) single points along a path, in PySCF, 2 runs (13 atoms): 588 to 613 s each on 16 vCPUs (AMD EPYC).", "ωB97X-D3(BJ) saddle search and vibrations, and single points in four functionals, in PySCF (13 atoms): 6,888 s on 16 vCPUs (AMD EPYC).", "ωB97X-D3(BJ) relaxation of a complex, its vibrations, and single points in four functionals, in PySCF (13 atoms): 1,597 s on 16 vCPUs (AMD EPYC).", "CCSD(T) in a triple-zeta basis, and MP2 in that and a quadruple-zeta one, in PySCF (8 atoms): 777 s on 16 vCPUs (Intel Xeon).", "CCSD(T) in a triple-zeta basis, and MP2 in that and a quadruple-zeta one, in PySCF (5 atoms): 63 s on 4 vCPUs (AMD EPYC).", "CCSD(T) in a triple-zeta basis, and MP2 in that and a quadruple-zeta one, in PySCF (13 atoms): 4,165 s on 32 vCPUs (Intel Xeon)."]}